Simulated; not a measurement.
{"material": "I4/mmm La₂O₂Te(101) on Pbam Pb₃O₄(110)", "family": "junctions of semiconductors and insulators", "design": {"substrate": "Pb3O4", "film": "La2O2Te", "fit": 1}, "method": "One abrupt interface between two stoichiometric slabs in vacuum, at 0 K, with the film strained to the substrate. Indices are on the axes of each space group's standard setting. Each crystal was relaxed beforehand in r²SCAN+rVV10 in VASP. The learned potential PET-MAD ranked its faces and endings, and with D3 chose the arrangement, and but for magnetic metals and some other magnets set the film's thinning and inner displacements and each slab's far face, which DFT holds as they are. r²SCAN+rVV10 in our DFT code (PAW, 480 eV, dipole correction) relaxed up to 6 Å on each side of the interface, and the same atoms of each slab alone, for up to three pairs of endings. The values are those of the pair with the highest work of separation less the cost of its two cuts, which is the potential's less what the bare slabs gain in DFT. Band edges are those of the unstrained bulk crystals in HSE06, plus any spin–orbit shift from r²SCAN in VASP, lined up by the atoms' potentials in each slab's middle, and followed to the interface along any field there.", "check_against_measurements": {"summary": "The valence offsets were compared with published measurements on 103 pairs, whatever face was measured, and the conduction offsets on 40, many of them derived from measured gaps. They were 0.91 and 0.93 eV off (root mean square). Half of the valence offsets were within 0.38 eV, but 19 missed by over 1 eV, and the worst by 3.9 eV. Sorted afterwards, those with a face that is said to be made neutral by a partly filled plane, or with a warning of a field, did no better than predicting no change, and those with a gap of over 6 eV were about 1.2 eV off. The work and the dipole are unchecked. About a fifth of the library was added after this comparison: most of its magnets, ordered alloys and semimetals, every crystal of over 24 atoms, and those with Pr, Nd or a noble gas.", "properties": {"valence offset": {"bar": "missed, with a mean error in a change of 0.92 eV, against a bar of 0.35 and 1.76 for predicting no change", "least_change_taken_as_resolved": "0.95 eV"}, "conduction offset": {"bar": "missed, with a mean error in a change of 0.70 eV, against a bar of 0.35 and 1.42 for predicting no change", "least_change_taken_as_resolved": "0.95 eV"}}}, "known_limit": "Our DFT code often warns that a k-mesh, which is shifted off Γ, lacks the crystal's symmetry. For 107 bulk crystals with that warning, the HSE06 gaps were within 0.1 eV of VASP's. Its effect on the slabs is untested.", "warnings": ["Nothing tests how far the two crystals would react in time, or whether this interface could be grown. Other faces, endings or oxygen contents can give very different values."], "substrate": {"formula": "Pb3O4", "space_group": "Pbam", "lattice_lengths_A": [6.808, 9.883, 3.439], "face": "(110)", "cells_in_the_ending": 1, "outer_planes_before_relaxing": "Pb₂O, O at 0.5 Å, O₂ at 1.6 Å, Pb₂O at 2.0 Å", "on_the_relaxed_bare_face": "each element's outermost atom lies at a depth of 0.0 Å for O and 0.1 Å for Pb", "hse06_gap_eV": 1.74, "r2scan_rvv10_gap_without_spin_orbit_coupling_eV": 1.23, "spin_orbit_coupling_included": true, "bare_ionisation_energy_eV": 5.58, "bare_electron_affinity_eV": 3.83}, "film": {"formula": "La2O2Te", "space_group": "I4/mmm", "lattice_lengths_A": [4.113, 4.113, 13.07], "face": "(101)", "cells_in_the_ending": 1, "outer_planes_before_relaxing": "La, O at 0.4 Å, Te at 1.3 Å, O at 2.3 Å", "on_the_relaxed_bare_face": "each element's outermost atom lies at a depth of 0.0 Å for La, 0.1 Å for O and 1.1 Å for Te", "note": "The lattice lengths are the unstrained crystal's, and the bare levels the strained film's.", "hse06_gap_eV": 2.62, "r2scan_rvv10_gap_without_spin_orbit_coupling_eV": 2.46, "spin_orbit_coupling_included": true, "bare_ionisation_energy_eV": 2.92, "bare_electron_affinity_eV": 0.3}, "fit": "3 cells of La₂O₂Te(101) on 2 of Pb₃O₄(110), with [1-1-1] along [001], in 82.5 Å² and 187 atoms; the film is strained by +1.6% and −3.9% in the plane and +0.9% along its normal", "values": {"valence_offset_eV": 1.5, "conduction_offset_eV": 2.37, "work_of_separation_J_per_m2": 0.69, "shortest_distance_across_A": 2.46, "interface_dipole_eV": -1.16, "alignment": "staggered (type II), with the lower conduction edge in Pb₃O₄ and the higher valence edge in La₂O₂Te"}, "standard_errors": {}, "definitions": {"valence_offset_eV": "The film's valence edge less the substrate's.", "conduction_offset_eV": "The film's conduction edge less the substrate's.", "work_of_separation_J_per_m2": "The energy to part the interface into two relaxed slabs, with the film still strained.", "shortest_distance_across_A": "The shortest distance between an atom of the substrate and one of the film.", "interface_dipole_eV": "How far joining raises the film's levels against the substrate's, from where a common vacuum level puts them."}, "search": ["the learned potential PET-MAD, with D3's dispersion, relaxed 32 placings, and has a work of separation of 0.83 J/m² for this one", "Pb₃O₄ ends, before relaxing and in one cell of its face, in Pb₂O, O at 0.5 Å, O₂ at 1.6 Å, Pb₂O at 2.0 Å", "La₂O₂Te ends, before relaxing and in one cell of its face, in La, O at 0.4 Å, Te at 1.3 Å, O at 2.3 Å"], "other_endings": [], "bonding": "shortest distance across 2.46 Å (O–Pb, the film's atom first); contacts within 1.17 times their covalent radii and 0.7 Å of both atoms' shortest: O–Pb 1.2 per nm² at 2.46 Å, La–O 3.6 per nm² at 2.48–2.71 Å, La–Pb 2.4 per nm² at 3.29–3.37 Å", "structure": {"cell_A": [[-6.878, 0.0, 0.0], [-3.439, -12.001, 0.0], [0.0, 0.0, 56.0]], "symbols": "O Pb Pb O O O Pb Pb O O O Pb Pb O O Pb Pb O O O Pb Pb O O O Pb Pb O O Pb Pb O O O Pb Pb O O O Pb Pb O O Pb Pb O O O Pb Pb O O O Pb Pb O O Pb Pb O O O Pb Pb O O O Pb Pb O O Pb Pb O O O Pb Pb O O O Pb Pb O O Pb Pb O O O Pb Pb O O O Pb Pb O O Pb Pb O O O Pb Pb O O O Pb Pb O La O Te O La La O Te O La La O Te O La La O Te O La La O Te O La La O Te O La La O Te O La La O Te O La La O Te O La La O Te O La La O Te O La La O Te O La La O Te O La La O Te O La La O Te O La", "substrate_atoms": 112, "positions_from_the_learned_potential_A": [[-6.88, -1.44, 7.53], [-5.16, -8.96, 7.66], [-5.16, -2.92, 7.74], [-5.16, -6.58, 8.02], [-5.16, -11.0, 8.99], [-6.88, -8.61, 9.12], [-6.88, -0.37, 9.35], [-6.88, -6.4, 9.36], [-6.88, -4.24, 9.63], [-5.16, -1.76, 9.78], [-5.16, -6.3, 10.81], [-5.16, -9.84, 11.14], [-5.16, -3.9, 11.19], [-6.88, -11.41, 11.29], [-6.88, -5.28, 13.08], [-5.16, -0.79, 13.2], [-5.16, -6.86, 13.29], [-5.16, -10.38, 13.58], [-5.16, -2.91, 14.6], [-6.88, -0.42, 14.75], [-6.88, -4.28, 15.0], [-6.88, -10.28, 15.0], [-6.88, -8.13, 15.25], [-5.16, -5.64, 15.41], [-5.16, -10.17, 16.42], [-5.16, -1.7, 16.71], [-5.16, -7.76, 16.8], [-6.88, -3.28, 16.92], [-6.88, -9.14, 18.69], [-5.16, -4.66, 18.81], [-5.16, -10.72, 18.9], [-5.16, -2.24, 19.19], [-5.16, -6.78, 20.2], [-6.88, -4.29, 20.36], [-6.88, -8.14, 20.61], [-6.88, -2.14, 20.61], [-6.88, -11.99, 20.86], [-5.16, -9.5, 21.02], [-5.16, -2.03, 22.03], [-5.16, -5.56, 22.32], [-5.16, -11.62, 22.41], [-6.88, -7.14, 22.53], [-6.86, -1.02, 24.38], [-5.16, -8.41, 24.07], [-5.16, -2.57, 24.37], [-5.17, -6.16, 24.83], [-5.15, -10.73, 25.8], [-6.77, -8.29, 25.97], [-3.41, -0.09, 26.35], [-6.86, -6.15, 26.29], [-6.82, -3.97, 26.51], [-5.16, -1.47, 26.69], [-5.06, -6.15, 27.72], [-5.16, -9.14, 27.4], [-5.13, -3.41, 27.84], [-6.75, -11.23, 28.32], [-3.44, -1.44, 7.53], [-8.6, -8.96, 7.66], [-1.72, -2.92, 7.74], [-8.6, -6.58, 8.02], [-8.6, -11.0, 8.99], [-3.44, -8.61, 9.12], [-3.44, -0.37, 9.35], [-3.44, -6.4, 9.36], [-3.44, -4.24, 9.63], [-1.72, -1.76, 9.78], [-8.6, -6.3, 10.81], [-8.6, -9.84, 11.14], [-1.72, -3.9, 11.19], [-3.44, -11.41, 11.29], [-3.44, -5.28, 13.08], [-1.72, -0.79, 13.2], [-8.6, -6.86, 13.29], [-8.6, -10.38, 13.58], [-1.72, -2.91, 14.6], [-3.44, -0.42, 14.75], [-3.44, -4.28, 15.0], [-3.44, -10.28, 15.0], [-3.44, -8.13, 15.25], [-1.72, -5.64, 15.41], [-8.6, -10.17, 16.42], [-1.72, -1.7, 16.71], [-8.6, -7.76, 16.8], [-3.44, -3.28, 16.92], [-3.44, -9.14, 18.69], [-1.72, -4.66, 18.81], [-8.6, -10.72, 18.9], [-1.72, -2.24, 19.19], [-8.6, -6.78, 20.2], [-3.44, -4.29, 20.36], [-3.44, -8.14, 20.61], [-3.44, -2.14, 20.61], [-3.44, -11.99, 20.86], [-8.6, -9.5, 21.02], [-1.72, -2.03, 22.03], [-1.72, -5.56, 22.32], [-8.6, -11.62, 22.41], [-3.44, -7.14, 22.53], [-3.45, -1.03, 24.38], [-8.59, -8.81, 24.65], [-1.72, -2.57, 24.44], [-8.55, -6.27, 24.85], [-8.59, -10.73, 26.07], [-3.54, -8.27, 25.94], [-6.89, -0.09, 26.35], [-3.4, -6.09, 26.19], [-3.41, -3.93, 26.46], [-1.71, -1.49, 26.68], [-1.72, -5.98, 27.64], [-8.61, -9.9, 28.64], [-1.66, -3.63, 27.92], [-3.55, -11.2, 28.3], [-6.35, -3.91, 48.47], [-7.85, -5.65, 48.32], [-3.47, -2.65, 47.43], [-6.99, -3.73, 46.35], [-1.78, -5.4, 46.1], [-5.36, -4.2, 44.7], [-7.03, -5.88, 44.41], [-2.46, -2.95, 43.42], [-5.91, -4.04, 42.44], [-7.53, -5.73, 42.09], [-4.27, -4.54, 40.8], [-4.76, -2.23, 40.46], [-1.33, -3.31, 39.46], [-4.77, -4.41, 38.47], [-5.25, -2.09, 38.13], [-3.14, -4.9, 36.84], [-3.62, -2.59, 36.49], [-7.07, -3.67, 35.5], [-3.64, -4.76, 34.56], [-4.17, -2.44, 34.26], [-2.06, -5.24, 32.77], [-2.55, -2.91, 32.69], [-6.06, -4.0, 31.62], [-2.86, -4.88, 30.62], [-3.27, -2.6, 30.59], [-7.5, -7.91, 48.47], [-9.0, -9.65, 48.32], [-4.62, -6.65, 47.43], [-8.13, -7.73, 46.35], [-2.93, -9.4, 46.1], [-6.5, -8.2, 44.7], [-8.18, -9.88, 44.41], [-3.61, -6.95, 43.42], [-7.05, -8.05, 42.44], [-8.68, -9.73, 42.09], [-5.42, -8.54, 40.8], [-5.9, -6.23, 40.46], [-2.47, -7.31, 39.46], [-5.92, -8.41, 38.47], [-6.4, -6.09, 38.13], [-4.28, -8.9, 36.84], [-4.77, -6.59, 36.49], [-8.22, -7.67, 35.5], [-4.77, -8.74, 34.53], [-5.29, -6.44, 34.17], [-3.2, -9.18, 32.71], [-3.7, -6.88, 32.51], [-7.06, -8.0, 31.51], [-3.78, -8.95, 30.48], [-4.24, -6.67, 30.17], [-8.64, -11.91, 48.47], [-6.7, -1.65, 48.32], [-5.77, -10.65, 47.43], [-9.28, -11.73, 46.35], [-0.63, -1.4, 46.1], [-4.21, -0.2, 44.7], [-5.89, -1.88, 44.41], [-4.76, -10.95, 43.42], [-4.76, -0.04, 42.44], [-6.39, -1.73, 42.09], [-3.12, -0.54, 40.8], [-7.05, -10.23, 40.46], [-3.62, -11.31, 39.46], [-3.62, -0.41, 38.47], [-7.54, -10.09, 38.13], [-1.99, -0.9, 36.84], [-5.91, -10.59, 36.49], [-9.36, -11.67, 35.5], [-2.51, -0.74, 34.56], [-6.4, -10.42, 34.15], [-0.85, -1.23, 32.9], [-4.77, -10.93, 32.57], [-8.34, -11.89, 31.55], [-1.58, -1.16, 30.74], [-5.13, -10.97, 30.16]], "relaxed_positions_A": [[-6.88, -1.44, 7.53], [-5.16, -8.96, 7.66], [-5.16, -2.92, 7.74], [-5.16, -6.58, 8.02], [-5.16, -11.0, 8.99], [-6.88, -8.61, 9.12], [-6.88, -0.37, 9.35], [-6.88, -6.4, 9.36], [-6.88, -4.24, 9.63], [-5.16, -1.76, 9.78], [-5.16, -6.3, 10.81], [-5.16, -9.84, 11.14], [-5.16, -3.9, 11.19], [-6.88, -11.41, 11.29], [-6.88, -5.28, 13.08], [-5.16, -0.79, 13.2], [-5.16, -6.86, 13.29], [-5.16, -10.38, 13.58], [-5.16, -2.91, 14.6], [-6.88, -0.42, 14.75], [-6.88, -4.28, 15.0], [-6.88, -10.28, 15.0], [-6.88, -8.13, 15.25], [-5.16, -5.64, 15.41], [-5.16, -10.17, 16.42], [-5.16, -1.7, 16.71], [-5.16, -7.76, 16.8], [-6.88, -3.28, 16.92], [-6.88, -9.14, 18.69], [-5.16, -4.66, 18.81], [-5.16, -10.72, 18.9], [-5.16, -2.24, 19.19], [-5.16, -6.78, 20.2], [-6.88, -4.29, 20.36], [-6.88, -8.14, 20.61], [-6.88, -2.14, 20.61], [-6.88, -11.99, 20.86], [-5.16, -9.5, 21.02], [-5.16, -2.03, 22.03], [-5.16, -5.56, 22.32], [-5.16, -11.62, 22.41], [-6.88, -7.14, 22.53], [-6.86, -1.0, 24.37], [-5.13, -8.46, 24.16], [-5.15, -2.52, 24.45], [-5.15, -6.15, 24.79], [-5.14, -10.68, 25.72], [-6.77, -8.25, 25.89], [-3.42, -0.03, 26.34], [-6.84, -6.14, 26.23], [-6.8, -3.97, 26.52], [-5.15, -1.45, 26.69], [-5.05, -6.06, 27.67], [-5.19, -9.21, 27.46], [-5.1, -3.48, 27.86], [-6.66, -11.07, 28.21], [-3.44, -1.44, 7.53], [-8.6, -8.96, 7.66], [-1.72, -2.92, 7.74], [-8.6, -6.58, 8.02], [-8.6, -11.0, 8.99], [-3.44, -8.61, 9.12], [-3.44, -0.37, 9.35], [-3.44, -6.4, 9.36], [-3.44, -4.24, 9.63], [-1.72, -1.76, 9.78], [-8.6, -6.3, 10.81], [-8.6, -9.84, 11.14], [-1.72, -3.9, 11.19], [-3.44, -11.41, 11.29], [-3.44, -5.28, 13.08], [-1.72, -0.79, 13.2], [-8.6, -6.86, 13.29], [-8.6, -10.38, 13.58], [-1.72, -2.91, 14.6], [-3.44, -0.42, 14.75], [-3.44, -4.28, 15.0], [-3.44, -10.28, 15.0], [-3.44, -8.13, 15.25], [-1.72, -5.64, 15.41], [-8.6, -10.17, 16.42], [-1.72, -1.7, 16.71], [-8.6, -7.76, 16.8], [-3.44, -3.28, 16.92], [-3.44, -9.14, 18.69], [-1.72, -4.66, 18.81], [-8.6, -10.72, 18.9], [-1.72, -2.24, 19.19], [-8.6, -6.78, 20.2], [-3.44, -4.29, 20.36], [-3.44, -8.14, 20.61], [-3.44, -2.14, 20.61], [-3.44, -11.99, 20.86], [-8.6, -9.5, 21.02], [-1.72, -2.03, 22.03], [-1.72, -5.56, 22.32], [-8.6, -11.62, 22.41], [-3.44, -7.14, 22.53], [-3.43, -1.01, 24.37], [-8.59, -8.79, 24.6], [-1.71, -2.54, 24.55], [-8.54, -6.2, 24.8], [-8.59, -10.79, 25.81], [-3.51, -8.23, 25.9], [-6.87, -0.02, 26.35], [-3.38, -6.09, 26.16], [-3.36, -3.95, 26.46], [-1.7, -1.43, 26.65], [-1.68, -6.0, 27.6], [-8.72, -9.75, 29.06], [-1.63, -3.74, 27.99], [-3.63, -11.02, 28.22], [-6.38, -3.92, 48.48], [-7.88, -5.65, 48.33], [-3.5, -2.66, 47.44], [-7.02, -3.73, 46.36], [-1.81, -5.41, 46.11], [-5.39, -4.21, 44.71], [-7.06, -5.89, 44.41], [-2.49, -2.96, 43.43], [-5.94, -4.05, 42.44], [-7.56, -5.73, 42.1], [-4.3, -4.55, 40.81], [-4.79, -2.23, 40.46], [-1.36, -3.32, 39.47], [-4.8, -4.41, 38.48], [-5.28, -2.09, 38.14], [-3.16, -4.91, 36.85], [-3.65, -2.59, 36.5], [-7.1, -3.68, 35.51], [-3.67, -4.77, 34.53], [-4.2, -2.46, 34.28], [-2.08, -5.24, 32.77], [-2.58, -2.91, 32.66], [-6.09, -4.0, 31.59], [-2.9, -4.89, 30.52], [-3.31, -2.61, 30.58], [-7.53, -7.92, 48.48], [-9.03, -9.65, 48.33], [-4.65, -6.66, 47.44], [-8.16, -7.73, 46.36], [-2.96, -9.41, 46.11], [-6.53, -8.21, 44.71], [-8.21, -9.89, 44.41], [-3.64, -6.96, 43.43], [-7.08, -8.05, 42.44], [-8.71, -9.73, 42.1], [-5.45, -8.55, 40.81], [-5.93, -6.23, 40.46], [-2.5, -7.32, 39.47], [-5.95, -8.41, 38.48], [-6.43, -6.09, 38.14], [-4.31, -8.91, 36.85], [-4.8, -6.59, 36.5], [-8.24, -7.68, 35.51], [-4.79, -8.75, 34.51], [-5.33, -6.44, 34.19], [-3.2, -9.18, 32.77], [-3.72, -6.89, 32.47], [-7.08, -8.01, 31.51], [-3.73, -8.97, 30.42], [-4.31, -6.66, 30.2], [-8.67, -11.92, 48.48], [-6.73, -1.65, 48.33], [-5.8, -10.66, 47.44], [-9.31, -11.73, 46.36], [-0.66, -1.41, 46.11], [-4.24, -0.21, 44.71], [-5.92, -1.89, 44.41], [-4.79, -10.96, 43.43], [-4.79, -0.05, 42.44], [-6.42, -1.73, 42.1], [-3.15, -0.55, 40.81], [-7.08, -10.23, 40.46], [-3.65, -11.32, 39.47], [-3.65, -0.41, 38.48], [-7.57, -10.09, 38.14], [-2.02, -0.91, 36.85], [-5.94, -10.6, 36.5], [-9.39, -11.68, 35.51], [-2.54, -0.75, 34.53], [-6.43, -10.43, 34.16], [-0.86, -1.25, 32.9], [-4.78, -10.93, 32.55], [-8.36, -11.83, 31.41], [-1.61, -1.16, 30.7], [-5.18, -10.98, 30.2]], "largest_force_eV_per_A": 0.064}, "run_times": ["structure search with the learned potential PET-MAD and D3 (187 atoms): 309 s on 16 vCPUs (AMD EPYC).", "r²SCAN+rVV10 potentials and edges of a bulk crystal in our DFT code, 2 runs (5 to 14 atoms): 6 to 8 s each on 16 vCPUs (AMD EPYC).", "HSE06 band edges of a bulk crystal in our DFT code, 2 runs (5 to 14 atoms): 11 to 17 s each on 16 vCPUs (Intel Xeon).", "r²SCAN+rVV10 relaxation of a slab in our DFT code, 3 runs (75 to 187 atoms): 100 to 1,632 s each on 16 vCPUs (Intel Xeon).", "r²SCAN+rVV10 single point of a slab in our DFT code, 3 runs (75 to 187 atoms): 67 to 321 s each on 16 vCPUs (AMD EPYC, Intel Xeon)."]}